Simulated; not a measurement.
{"formula": "La3MnGa3", "space_group": "C2/m", "property": "Bader charges", "method": {"name": "r²SCAN, with Bader's analysis of the density", "program": "our DFT code", "known_error": "In our tests on over 100 crystals, our DFT code's and VASP's mean charges of an element differed by 0.01 e in the median, and by about 0.3 e at most, in perchlorates, where our DFT code's match a calculation with all the electrons."}, "notes": ["Sites are numbered by element in the order of the structure's list, and are given only where an element's atoms differ by 0.05 e or more.", "A Bader charge is not an oxidation state: in a salt it's usually smaller, and in an alloy it also counts how the atoms share the space.", "Our own script averages the atoms' charges, and gives any maximum of the density on a bond between two like atoms of a non-metal or metalloid to those atoms.", "Electrons between the atoms, as in an electride, count as an atom's unless the density has a maximum there.", "The remaining notes are on the crystal's structure and ground state.", "r²SCAN can give a metal moments that are too large, or that the real one lacks, and can choose the wrong order."], "caution": "The crystal's structure or ground state is in some doubt; see the notes after the results.", "structure": {"cell": {"a": 11.33, "b": 4.593, "c": 14.919, "beta": 111.18}, "sites": [["La", "4i", 0.0301, 0, 0.3796], ["La", "4i", 0.0969, 0, 0.9182], ["La", "4i", 0.2546, 0, 0.2269], ["Mn", "4i", 0.2552, 0, 0.5896], ["Ga", "4i", 0.3728, 0, 0.459], ["Ga", "4i", 0.3928, 0, 0.9261], ["Ga", "4i", 0.4404, 0, 0.7648]], "relaxed_in": "r²SCAN", "starting_structure": "a guess, made by putting other elements into a known structure and scaling its cell"}, "values": {"mean_charges_e": {"La": 1.23, "Mn": 0.05, "Ga": -1.25}, "charges_of_unlike_sites_e": {"Ga1": -1.1, "Ga2": -1.26, "Ga3": -1.39}, "mean_basin_volumes_Å3": {"La": 26.3, "Mn": 18.9, "Ga": 27.7}}, "ground_state": {"method": "r²SCAN", "program": "our DFT code", "energy_above_hull_meV_per_atom": 19, "magnetic_order": "antiferromagnetic"}, "notes_on_the_results": {"notes": ["The remaining notes are on the crystal's structure and ground state.", "The crystal's relaxation moved far from the starting structure.", "Against the structure on which the magnetic orders were first compared, the lowest one's relaxation strains the crystal by up to 1.6% and shifts atoms by up to 0.09 Å."]}, "run_times": {"this_property": ["Our DFT code, r²SCAN single point with Bader charges, with its SCF unconverged (28 atoms, 192 k-points, spin-polarised): 11 min on 16 vCPUs (AMD EPYC).", "Our DFT code, r²SCAN single point with Bader charges (28 atoms, 192 k-points, spin-polarised): 14 min on 32 vCPUs (Intel Xeon).", "Together these used 10 vCPU-hours."]}}